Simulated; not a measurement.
{"reaction": "TiH(CH3)Cp2 + SiH4 → TiH2Cp2 + SiH3CH3", "what": "Exchange of ligands in the gas: CH3 on Ti changes places with H on the Si of SiH4.", "abbreviations": {"Cp": "cyclopentadienyl, C5H5"}, "about": "One reaction of two uncharged molecules in the gas. The first is a precursor for atomic layer or chemical vapour deposition, a fragment of one or the product of its earlier exchanges, and the other a co-reactant, etchant, by-product or radical that it may meet. Such reactions run where doses overlap, and are only analogues of those on a surface. The reaction was listed by rule, so the same pair may react faster in another way, and its molecules may never have been made. Each is taken as a monomer, though some, such as BH3 and many of Al's, dimerise. Formulas show which atoms are joined, and no multiple bonds.", "method": {"program": "PySCF 2.15.1, in Gaussian basis sets with density fitting. Elements beyond Kr have scalar-relativistic core potentials, and lighter ones no relativity.", "search": "The learned potential OrbMol-v2 searched each molecule's shapes, conformers and spins. It sought the path from random guesses with the bonds half made, and by drawing the free molecules together, and followed each saddle down on both sides. Isomers of one complex are taken to interconvert freely.", "structures": "The lowest few forms of each molecule and the lowest path's saddles were relaxed in ωB97X-D3(BJ), in def2-TZVP with def2-SVP on C and H. So were that path's intermediates, and the reactants' complex and the deepest one where the potential binds them by over 34 kJ/mol, in one whole spin. That functional also gave the harmonic vibrations (by finite differences), the dipoles, the Mayer bond orders and the Hirshfeld charges, whose free atoms are spherical, spin-restricted Hartree–Fock ones.", "energies": "Single points on those structures in def2-TZVPD, with no counterpoise correction. ωB97M-V is the main method, and each molecule has the spin that is lowest in it. Open shells are unrestricted, and so is a singlet saddle, pair's complex or molecule with a partly filled d shell, where ωB97X-D3(BJ) finds that lower. Those states were tested for stability only in that functional, from which the others start. The d⁰ molecules of Cr, Ru and Os were tested too, unless a doubt says otherwise, but are taken as open shells only where all four functionals prefer that by 8 kJ/mol or more, since exact exchange favours it. Other singlet molecules are restricted and untested. r²SCAN has no exact exchange, and usually puts barriers too low. Spin–orbit coupling is left out, but for the levels of free O, OH and halogen atoms, which are from separate first-order PBE0 runs in our DFT code.", "thermal_terms": "Ideal gases at 1 bar, of rigid rotors with unscaled harmonic vibrations, each in one conformer. The entropy of modes under about 100 cm⁻¹ is damped by Grimme's formula. All the methods share these terms.", "rates": "Transition-state theory from the free reactants over each saddle, with Eckart's tunnelling. That is in series with their meeting, as hard spheres 5 Å across, and with the products' parting, by detailed balance with such a meeting (or for a single product, with its falling apart at kT/h). They're forward rates, in the limit of high pressure, with any complex in a steady state. An error of 10 kJ/mol changes one eightfold at 300 °C. The shared entropies' error can be tenfold too, and isn't in the spread."}, "known_errors": ["Against measurements on small molecules, ωB97M-V missed three of our five marks. Its reaction enthalpies are off by 7 kJ/mol on average (8%) in 27 cases with no transition metal, which passed, and by 20 (24%) in 14 with one, which missed. Its 16 rates of abstraction are off threefold on average, which passed. Its 12 other rates are off twentyfold, and their changes between like cases by 106%, which missed. The worst are its only two of transition metals: Ti(NMe2)4 with NH3 is ten million times too slow, for no known reason, and Fe(CO)4 with H2, which changes spin, 20,000 times too fast. Its 20 activation energies are off by 7 kJ/mol (42%), which missed. In that order CCSD(T), which lacks that Ti case, is off by 6%, 16%, elevenfold, eightfold and 21%. Four more cases have no calculated rate. Nearly all the rates are of silanes and germanes, and none is of Mo, W, Ru, Rh or Ir, nor of an exchange between centres, a silylation, an addition to an oxo or a transfer of O.", "In 47 random cases with a rate, most of them small, a separate search from other random starts gave one over ten times higher in 1 (2%), by 300,000 times, and over ten times lower in 2.", "DFT refines only the potential's lowest saddle for a stage, unless that fails. "], "molecules": {"TiH(CH3)Cp2": {"spin": "singlet", "reacting_bonds": ["Ti–C 2.14 Å, order 1.08"], "dipole_D": 1.83, "symmetry_number": 1}, "SiH4": {"spin": "singlet", "reacting_bonds": ["Si–H 1.48 Å, order 0.96"], "charges_e": ["Si +0.29"], "dipole_D": 0.0, "symmetry_number": 12}, "TiH2Cp2": {"spin": "singlet", "reacting_bonds": ["Ti–H 1.68 Å, order 0.88"], "dipole_D": 2.23, "symmetry_number": 2}, "SiH3CH3": {"spin": "singlet", "reacting_bonds": ["Si–C 1.87 Å, order 1.10"], "charges_e": ["Si +0.31"], "dipole_D": 0.83, "symmetry_number": 3}}, "reaction_enthalpy_at_298_K_kJ_mol": {"ωB97M-V": -28.5, "PW6B95-D3(BJ)": -23.1, "PBE0-D3(BJ)": -29.5, "r²SCAN-D4": -22.5, "range": "7.0 kJ/mol, 27% of their mean size", "signs": "agree"}, "of_which_zero_point_kJ_mol": 0.7, "ωB97M-V_reaction_free_energy_at_1_bar_kJ_mol": {"100 °C": -31.6, "200 °C": -32.4, "300 °C": -33.1, "400 °C": -33.8}, "paths": [{"whole_spin": "singlet", "tries": 184, "path": "The lowest found. A lower one may exist.", "stages": [{"saddle_between": "the reactants' complex and the products' complex, by descents on the potential, whose saddle is like this one", "imaginary_mode_cm-1": "268i", "enthalpy_over_the_free_reactants_at_298_K_kJ_mol": {"ωB97M-V": 69.2, "PW6B95-D3(BJ)": 48.4, "PBE0-D3(BJ)": 40.8, "r²SCAN-D4": 50.6, "range": "28.4 kJ/mol, 54% of their mean size", "signs": "agree"}, "of_which_zero_point_kJ_mol": 16.6, "entropy_at_298_K_J_mol_K": -180.3, "parting": ["Ti–C 2.46 Å, order 0.49", "Si–H 1.70 Å, order 0.34"], "forming": ["Ti–H 1.69 Å, order 0.47", "Si–C 2.13 Å, order 0.62"], "other_bonds_between_the_two": ["Ti–Si 2.73 Å, order 0.45", "H–H 1.29 Å, order 0.14"], "charge_on_the_first_reactants_atoms_e": 0.16, "structure_Å": "Ti 0.00 0.00 0.00; C -1.60 1.35 1.29; H -1.46 2.34 1.74; H -2.46 0.88 1.78; H -1.88 1.54 0.25; C 1.61 1.72 -0.22; H 2.23 2.02 0.62; C 1.91 0.68 -1.15; H 2.82 0.08 -1.18; C 0.84 0.61 -2.08; H 0.77 -0.06 -2.93; C -0.12 1.60 -1.72; H -1.06 1.80 -2.24; C 0.38 2.29 -0.60; H -0.12 3.11 -0.07; C -1.54 -1.31 -1.25; H -2.01 -0.92 -2.15; C -2.04 -1.20 0.06; H -2.98 -0.73 0.34; C -1.11 -1.80 0.95; H -1.22 -1.91 2.03; C -0.04 -2.33 0.17; H 0.80 -2.91 0.54; C -0.30 -2.01 -1.18; H 0.34 -2.26 -2.02; H 1.38 -0.74 0.47; Si -0.10 0.65 2.65; H 0.62 -0.46 3.38; H -1.24 0.77 3.62; H 0.88 -0.05 1.44; H 0.75 1.86 2.83"}]}], "rates": {"°C": [100, 200, 300, 400], "log10_rate_constant_cm3_per_molecule_and_s": {"ωB97M-V": [-25.5, -23.3, -21.9, -20.8], "PW6B95-D3(BJ)": [-22.6, -21.0, -20.0, -19.2], "PBE0-D3(BJ)": [-21.5, -20.2, -19.3, -18.6], "r²SCAN-D4": [-22.9, -21.3, -20.2, -19.4], "range": [4.0, 3.1, 2.6, 2.2]}, "ωB97M-V_log10_chance_per_collision": [-16.1, -14.0, -12.6, -11.6], "ωB97M-V_limited_at_300_°C_by": "a saddle", "ωB97M-V_tunnelling_factor_at_the_highest_saddle": [1.0, 1.0, 1.0, 1.0]}, "run_times": ["search over shapes, conformers and spins, with the learned potential OrbMol-v2 (26 atoms): 209 s on 16 vCPUs (AMD EPYC).", "ωB97X-D3(BJ) relaxations and vibrations, and single points in four functionals, in PySCF, 2 runs (23 to 26 atoms): 2,283 to 2,959 s each on 8 vCPUs (AMD EPYC).", "search over shapes, conformers and spins, with the learned potential OrbMol-v2, 3 runs (5 to 23 atoms): 13 to 129 s each on 4 vCPUs (Intel Xeon).", "ωB97X-D3(BJ) relaxations and vibrations, and single points in four functionals, in PySCF, 2 runs (5 to 8 atoms): 24 to 72 s each on 4 vCPUs (AMD EPYC).", "search for a reaction's path, with the learned potential OrbMol-v2, 2 runs (31 atoms): 1,933 to 2,178 s each on 16 vCPUs (AMD EPYC).", "ωB97X-D3(BJ) saddle search and vibrations, and single points in four functionals, in PySCF (31 atoms): 3,817 s on 16 vCPUs (Intel Xeon)."]}